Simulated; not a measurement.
{"reaction": "HfF4 + SiCl4 → HfClF3 + SiCl3F", "what": "Exchange of ligands in the gas: F on Hf changes places with Cl on the Si of SiCl4.", "about": "One reaction of two uncharged molecules in the gas. The first is a precursor for atomic layer or chemical vapour deposition, a fragment of one or the product of its earlier exchanges, and the other a co-reactant, etchant, by-product or radical that it may meet. Such reactions run where doses overlap, and are only analogues of those on a surface. The reaction was listed by rule, so the same pair may react faster in another way, and its molecules may never have been made. Each is taken as a monomer, though some, such as BH3 and many of Al's, dimerise. Formulas show which atoms are joined, and no multiple bonds.", "method": {"program": "PySCF 2.15.1, in Gaussian basis sets with density fitting. Elements beyond Kr have scalar-relativistic core potentials, and lighter ones no relativity.", "search": "The learned potential OrbMol-v2 searched each molecule's shapes, conformers and spins. It sought the path from random guesses with the bonds half made, and by drawing the free molecules together, and followed each saddle down on both sides. Isomers of one complex are taken to interconvert freely.", "structures": "The lowest few forms of each molecule and the lowest path's saddles were relaxed in ωB97X-D3(BJ), in def2-TZVP with def2-SVP on C and H. So were that path's intermediates, and the reactants' complex and the deepest one where the potential binds them by over 34 kJ/mol, in one whole spin. That functional also gave the harmonic vibrations (by finite differences), the dipoles, the Mayer bond orders and the Hirshfeld charges, whose free atoms are spherical, spin-restricted Hartree–Fock ones.", "energies": "Single points on those structures in def2-TZVPD, with no counterpoise correction. ωB97M-V is the main method, and each molecule has the spin that is lowest in it. Open shells are unrestricted, and so is a singlet saddle, pair's complex or molecule with a partly filled d shell, where ωB97X-D3(BJ) finds that lower. Those states were tested for stability only in that functional, from which the others start. The d⁰ molecules of Cr, Ru and Os were tested too, unless a doubt says otherwise, but are taken as open shells only where all four functionals prefer that by 8 kJ/mol or more, since exact exchange favours it. Other singlet molecules are restricted and untested. r²SCAN has no exact exchange, and usually puts barriers too low. Spin–orbit coupling is left out, but for the levels of free O, OH and halogen atoms, which are from separate first-order PBE0 runs in our DFT code.", "CCSD(T)": "On restricted Hartree–Fock orbitals with a frozen core, in def2-TZVPP, plus MP2's change on going to def2-QZVPP. It isn't extrapolated to a complete basis. Transition metals' outer s and p shells, and the d shells of Ga to Br and In to I, are correlated in these valence bases with no counterpoise correction, which overbinds their saddles and complexes (by up to 26 kJ/mol, or 39%, in a few tests in MP2).", "thermal_terms": "Ideal gases at 1 bar, of rigid rotors with unscaled harmonic vibrations, each in one conformer. The entropy of modes under about 100 cm⁻¹ is damped by Grimme's formula. All the methods share these terms.", "rates": "Transition-state theory from the free reactants over each saddle, with Eckart's tunnelling. That is in series with their meeting, as hard spheres 5 Å across, and with the products' parting, by detailed balance with such a meeting (or for a single product, with its falling apart at kT/h). They're forward rates, in the limit of high pressure, with any complex in a steady state. An error of 10 kJ/mol changes one eightfold at 300 °C. The shared entropies' error can be tenfold too, and isn't in the spread."}, "known_errors": ["Against measurements on small molecules, ωB97M-V missed three of our five marks. Its reaction enthalpies are off by 7 kJ/mol on average (8%) in 27 cases with no transition metal, which passed, and by 20 (24%) in 14 with one, which missed. Its 16 rates of abstraction are off threefold on average, which passed. Its 12 other rates are off twentyfold, and their changes between like cases by 106%, which missed. The worst are its only two of transition metals: Ti(NMe2)4 with NH3 is ten million times too slow, for no known reason, and Fe(CO)4 with H2, which changes spin, 20,000 times too fast. Its 20 activation energies are off by 7 kJ/mol (42%), which missed. In that order CCSD(T), which lacks that Ti case, is off by 6%, 16%, elevenfold, eightfold and 21%. Four more cases have no calculated rate. Nearly all the rates are of silanes and germanes, and none is of Mo, W, Ru, Rh or Ir, nor of an exchange between centres, a silylation, an addition to an oxo or a transfer of O.", "In 47 random cases with a rate, most of them small, a separate search from other random starts gave one over ten times higher in 1 (2%), by 300,000 times, and over ten times lower in 2.", "DFT refines only the potential's lowest saddle for a stage, unless that fails. "], "molecules": {"HfF4": {"spin": "singlet", "reacting_bonds": ["Hf–F 1.90 Å, order 0.98"], "charges_e": ["Hf +1.07"], "dipole_D": 0.01, "symmetry_number": 12}, "SiCl4": {"spin": "singlet", "reacting_bonds": ["Si–Cl 2.02 Å, order 1.25"], "charges_e": ["Si +0.34"], "dipole_D": 0.01, "symmetry_number": 12}, "HfClF3": {"spin": "singlet", "reacting_bonds": ["Hf–Cl 2.34 Å, order 1.08"], "charges_e": ["Hf +0.96"], "dipole_D": 0.05, "symmetry_number": 3}, "SiCl3F": {"spin": "singlet", "reacting_bonds": ["Si–F 1.58 Å, order 1.18"], "charges_e": ["Si +0.42"], "dipole_D": 0.54, "symmetry_number": 3}}, "reaction_enthalpy_at_298_K_kJ_mol": {"ωB97M-V": -29.9, "PW6B95-D3(BJ)": -30.2, "PBE0-D3(BJ)": -26.8, "r²SCAN-D4": -31.9, "CCSD(T)": -34.0, "range": "7.2 kJ/mol, 24% of their mean size", "signs": "agree"}, "of_which_zero_point_kJ_mol": 1.3, "reaction_entropy_at_298_K_J_mol_K": 22.7, "ωB97M-V_reaction_free_energy_at_1_bar_kJ_mol": {"100 °C": -38.3, "200 °C": -40.5, "300 °C": -42.6, "400 °C": -44.6}, "paths": [{"whole_spin": "singlet", "tries": 192, "path": "The lowest found. A lower one may exist.", "stages": [{"saddle_between": "an intermediate with both the old and the new bonds and the products' complex, by descents in DFT", "imaginary_mode_cm-1": "62i", "enthalpy_over_the_free_reactants_at_298_K_kJ_mol": {"ωB97M-V": 39.0, "PW6B95-D3(BJ)": 35.4, "PBE0-D3(BJ)": 48.1, "r²SCAN-D4": 41.8, "CCSD(T)": 43.3, "range": "12.7 kJ/mol, 31% of their mean size", "signs": "agree"}, "of_which_zero_point_kJ_mol": 3.8, "entropy_at_298_K_J_mol_K": -165.3, "parting": ["Hf–F 2.23 Å, order 0.32", "Si–Cl 2.30 Å, order 0.74"], "forming": ["Hf–Cl 2.59 Å, order 0.50", "Si–F 1.74 Å, order 0.78"], "other_bonds_between_the_two": ["Hf–Cl 2.80 Å, order 0.28"], "charge_on_the_first_reactants_atoms_e": -0.12, "structure_Å": "Hf 0.00 0.00 0.00; F 1.80 0.56 0.19; F -0.55 -0.45 1.75; F -0.43 0.92 -1.99; F 0.17 -1.68 -0.87; Cl -2.32 1.32 -3.81; Si -2.04 1.56 -1.79; Cl -2.68 -0.16 -0.79; Cl -3.47 3.00 -1.52; Cl -0.98 2.40 0.07"}]}], "rates": {"°C": [100, 200, 300, 400], "log10_rate_constant_cm3_per_molecule_and_s": {"ωB97M-V": [-20.6, -19.3, -18.5, -17.8], "PW6B95-D3(BJ)": [-20.1, -18.9, -18.1, -17.6], "PBE0-D3(BJ)": [-21.9, -20.3, -19.3, -18.6], "r²SCAN-D4": [-21.0, -19.6, -18.7, -18.1], "CCSD(T)": [-21.2, -19.8, -18.9, -18.2], "range": [1.8, 1.4, 1.2, 1.0]}, "ωB97M-V_log10_chance_per_collision": [-10.9, -9.7, -8.9, -8.3], "ωB97M-V_limited_at_300_°C_by": "a saddle", "ωB97M-V_tunnelling_factor_at_the_highest_saddle": [1.0, 1.0, 1.0, 1.0]}, "doubts": ["Some of these results are doubtful; see the notes after them."], "notes_on_the_results": {"doubts": ["In DFT the singlet path stops at an intermediate, and the rest of the way wasn't followed, so a higher saddle may have been missed."]}, "run_times": ["search over shapes, conformers and spins, with the learned potential OrbMol-v2, 4 runs (5 atoms): 10 to 20 s each on 4 vCPUs (AMD EPYC, Intel Xeon).", "ωB97X-D3(BJ) relaxations and vibrations, and single points in four functionals, in PySCF, 4 runs (5 atoms): 80 to 116 s each on 8 vCPUs (AMD EPYC).", "search for a reaction's path, with the learned potential OrbMol-v2, 2 runs (10 atoms): 192 to 369 s each on 16 vCPUs (AMD EPYC).", "ωB97X-D3(BJ) saddle search and vibrations, and single points in four functionals, in PySCF (10 atoms): 2,289 s on 16 vCPUs (AMD EPYC).", "CCSD(T) in a triple-zeta basis, and MP2 in that and a quadruple-zeta one, in PySCF (10 atoms): 3,335 s on 32 vCPUs (AMD EPYC).", "CCSD(T) in a triple-zeta basis, and MP2 in that and a quadruple-zeta one, in PySCF, 4 runs (5 atoms): 164 to 261 s each on 8 vCPUs (AMD EPYC)."]}